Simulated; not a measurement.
{"formula": "SnSb4Te7", "space_group": "P2_1/m", "property": "orbital make-up of the electronic states", "method": {"name": "r²SCAN+rVV10, with Löwdin's projections of the states", "program": "our DFT code", "known_error": "In our tests on 61 crystals, our DFT code and VASP agreed within 0.05 eV on a centre and 1 point on a share nine times in ten, but another choice of orbitals often changes a share by 10 to 60% of itself, and typically moves a centre by 0.1 eV, or by 0.3 for an early metal's d and 0.7 for a metal's p."}, "notes": ["Our DFT code projects the states on free atoms' orbitals, made orthogonal by Löwdin's method, and our own script averages over energy, so counts and shares are approximate.", "A shell's centre is the mean energy of the middle 80% of its filled states, over all its element's atoms, and its marks are the means around their 10% and 90% points. Its count includes its share of the bonds, so a formally empty shell has one too.", "Energies are from the valence-band top, and states are counted down to −17 eV. A shell may have gaps between its marks, so its centre is a mean and needn't be a level. Weight in a distant band can pull a mark far out, and the centre too.", "The shares of the highest filled and the lowest empty state are means over any states that are degenerate with them. Those within 0.3 eV can differ, since a flatter band nearby can outweigh that state.", "The rest of the states lies in shells that aren't named, such as most elements' outer s, or in no orbital, as between the atoms.", "These states are calculated without spin–orbit coupling, which would split Sb 5p, Sn 5p and Te 5p, and could mix or swap the make-up of the band edges.", "The remaining notes are on the crystal's structure and ground state.", "The ground state's band edges weren't searched for again with spin–orbit coupling, so its gap with that may be too wide. The ground state's two gaps alone don't show whether spin–orbit coupling has inverted the bands.", "Without spin–orbit coupling, a narrow gap in r²SCAN+rVV10 of a compound of Sb, Te, Hg or Tl can be too wide as well as too narrow.", "With spin–orbit coupling a gap in r²SCAN+rVV10 is usually too narrow, unless the bands are inverted, so it needn't be nearer the real one than the gap without."], "caution": "The crystal's structure or ground state is in some doubt; see the notes after the results.", "structure": {"cell": {"a": 11.469, "b": 4.255, "c": 17.214, "beta": 103.36}, "sites": [["Sn", "2e", 0.1396, 0.25, 0.2842], ["Sb", "2e", 0.4169, 0.25, 0.8856], ["Sb", "2e", 0.5302, 0.25, 0.6116], ["Sb", "2e", 0.848, 0.25, 0.0289], ["Sb", "2e", 0.8424, 0.25, 0.4716], ["Te", "2e", -0.0066, 0.25, 0.8899], ["Te", "2e", 0.0507, 0.25, 0.6159], ["Te", "2e", 0.2891, 0.25, 0.448], ["Te", "2e", 0.3647, 0.25, 0.0377], ["Te", "2e", 0.6024, 0.25, 0.3299], ["Te", "2e", 0.7017, 0.25, 0.7605], ["Te", "2e", 0.7605, 0.25, 0.1759]], "relaxed_in": "r²SCAN+rVV10", "starting_structure": "a guess, made by putting other elements into another crystal's structure, and relaxing or resizing it with learned potentials"}, "values": {"filled_shells": {"Sn 5s": {"electrons_per_atom": 1.9, "centre_eV": -6.2, "lower_mark_eV": -9.4, "upper_mark_eV": -1.4}, "Sn 5p": {"electrons_per_atom": 2.0, "centre_eV": null, "lower_mark_eV": null, "upper_mark_eV": -1.3}, "Sb 5s": {"electrons_per_atom": 1.9, "centre_eV": -9.07, "lower_mark_eV": -12.6, "upper_mark_eV": -2.4}, "Sb 5p": {"electrons_per_atom": 2.8, "centre_eV": null, "lower_mark_eV": null, "upper_mark_eV": -1.9}, "Te 5s": {"electrons_per_atom": 1.9, "centre_eV": -11.21, "lower_mark_eV": -12.7, "upper_mark_eV": -7.0}, "Te 5p": {"electrons_per_atom": 4.3, "centre_eV": -2.7, "lower_mark_eV": -6.0, "upper_mark_eV": -0.8}}, "shares_within_0.3_eV_of_the_valence_band_top_percent": {"Te 5p": 74, "Sb 5s": 10, "Sb 5p": 10, "Te 5s": 2, "Sn 5s": 1, "Sn 5p": 1, "the rest": 2}, "shares_within_0.3_eV_of_the_conduction_band_bottom_percent": {"Sb 5p": 55, "Te 5p": 22, "Te 5s": 9, "Sn 5p": 8, "Sb 5s": 2, "the rest": 4}, "shares_of_the_highest_filled_state_percent": {"Te 5p": 77, "Sb 5s": 12, "Sb 5p": 6, "Te 5s": 1, "Sn 5p": 1, "the rest": 3}, "shares_of_the_lowest_empty_state_percent": {"Sb 5p": 60, "Te 5p": 14, "Te 5s": 13, "Sn 5p": 5, "Sb 5s": 2, "the rest": 5}}, "ground_state": {"method": "r²SCAN+rVV10", "program": "our DFT code", "energy_above_hull_meV_per_atom": 35, "magnetic_order": "none"}, "notes_on_the_results": {"notes": ["Part of Sn 5p lies far down, among the s bands, which pull its lower mark down to −10.1 eV, and can pull its centre too, which comes out at −3.31 eV, so neither is given as a value.", "Part of Sb 5p lies far down, among the s bands, which pull its lower mark down to −9.3 eV, and can pull its centre too, which comes out at −3.91 eV, so neither is given as a value.", "The remaining notes are on the crystal's structure and ground state.", "Another structure of this formula, one built by analogy with a form of GeSb₄Te₇, in space group P-3m1, lies 35 meV per atom below the crystal."]}, "run_times": {"this_property": ["Our DFT code, r²SCAN+rVV10 single point with density of states (24 atoms, 63 k-points, 260-point k-mesh for the density of states): 3.0 min on 16 vCPUs (Intel Xeon)."]}}